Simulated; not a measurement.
{"material": "F-43m CdS(110) on R-3m NaYS₂(10-14)", "family": "junctions of semiconductors and insulators", "design": {"substrate": "NaYS2", "film": "CdS F-43m", "fit": 1}, "method": "One abrupt interface between two stoichiometric slabs in vacuum, at 0 K, with the film strained to the substrate. Indices are on the axes of each space group's standard setting. Each crystal was relaxed beforehand in r²SCAN+rVV10 in VASP. The learned potential PET-MAD ranked its faces and endings, and with D3 chose the arrangement, and but for magnetic metals and some other magnets set the film's thinning and inner displacements and each slab's far face, which DFT holds as they are. r²SCAN+rVV10 in our DFT code (PAW, 480 eV, dipole correction) relaxed up to 6 Å on each side of the interface, and the same atoms of each slab alone, for up to three pairs of endings. The values are those of the pair with the highest work of separation less the cost of its two cuts, which is the potential's less what the bare slabs gain in DFT. Band edges are those of the unstrained bulk crystals in HSE06, plus any spin–orbit shift from r²SCAN in VASP, lined up by the atoms' potentials in each slab's middle, and followed to the interface along any field there.", "check_against_measurements": {"summary": "The valence offsets were compared with published measurements on 103 pairs, whatever face was measured, and the conduction offsets on 40, many of them derived from measured gaps. They were 0.91 and 0.93 eV off (root mean square). Half of the valence offsets were within 0.38 eV, but 19 missed by over 1 eV, and the worst by 3.9 eV. Sorted afterwards, those with a face that is said to be made neutral by a partly filled plane, or with a warning of a field, did no better than predicting no change, and those with a gap of over 6 eV were about 1.2 eV off. The work and the dipole are unchecked. About a fifth of the library was added after this comparison: most of its magnets, ordered alloys and semimetals, every crystal of over 24 atoms, and those with Pr, Nd or a noble gas.", "properties": {"valence offset": {"bar": "missed, with a mean error in a change of 0.92 eV, against a bar of 0.35 and 1.76 for predicting no change", "least_change_taken_as_resolved": "0.95 eV"}, "conduction offset": {"bar": "missed, with a mean error in a change of 0.70 eV, against a bar of 0.35 and 1.42 for predicting no change", "least_change_taken_as_resolved": "0.95 eV"}}}, "known_limit": "Our DFT code often warns that a k-mesh, which is shifted off Γ, lacks the crystal's symmetry. For 107 bulk crystals with that warning, the HSE06 gaps were within 0.1 eV of VASP's. Its effect on the slabs is untested.", "warnings": ["Nothing tests how far the two crystals would react in time, or whether this interface could be grown. Other faces, endings or oxygen contents can give very different values."], "substrate": {"formula": "NaYS2", "space_group": "R-3m", "lattice_lengths_A": [3.959, 3.959, 19.667], "face": "(10-14)", "cells_in_the_ending": 1, "outer_planes_before_relaxing": "NaYS₂, NaYS₂ at 2.9 Å", "on_the_relaxed_bare_face": "each element's outermost atom lies at a depth of 0.0 Å for S, 0.1 Å for Na and 0.3 Å for Y", "hse06_gap_eV": 3.18, "r2scan_rvv10_gap_without_spin_orbit_coupling_eV": 2.63, "spin_orbit_coupling_included": true, "bare_ionisation_energy_eV": 5.79, "bare_electron_affinity_eV": 2.6}, "film": {"formula": "CdS", "space_group": "F-43m", "lattice_lengths_A": [5.862, 5.862, 5.862], "face": "(110)", "cells_in_the_ending": 1, "outer_planes_before_relaxing": "CdS, CdS at 2.1 Å", "on_the_relaxed_bare_face": "each element's outermost atom lies at a depth of 0.0 Å for S and 0.7 Å for Cd", "note": "The lattice lengths are the unstrained crystal's, and the bare levels the strained film's.", "hse06_gap_eV": 2.11, "r2scan_rvv10_gap_without_spin_orbit_coupling_eV": 1.5, "spin_orbit_coupling_included": true, "bare_ionisation_energy_eV": 6.7, "bare_electron_affinity_eV": 4.59}, "fit": "4 cells of CdS(110) on 3 of NaYS₂(10-14), with [1-10] along [20-2-1], in 94.9 Å² and 172 atoms; the film is strained by +1.3% and −3.6% in the plane and +0.8% along its normal", "values": {"valence_offset_eV": 0.4, "conduction_offset_eV": -0.67, "work_of_separation_J_per_m2": 0.67, "shortest_distance_across_A": 2.63, "interface_dipole_eV": 1.32, "alignment": "straddling (type I), with the lower conduction edge in CdS and the higher valence edge in CdS"}, "standard_errors": {}, "definitions": {"valence_offset_eV": "The film's valence edge less the substrate's.", "conduction_offset_eV": "The film's conduction edge less the substrate's.", "work_of_separation_J_per_m2": "The energy to part the interface into two relaxed slabs, with the film still strained.", "shortest_distance_across_A": "The shortest distance between an atom of the substrate and one of the film.", "interface_dipole_eV": "How far joining raises the film's levels against the substrate's, from where a common vacuum level puts them."}, "search": ["the learned potential PET-MAD, with D3's dispersion, relaxed 32 placings, and has a work of separation of 0.71 J/m² for this one", "NaYS₂ ends, before relaxing and in one cell of its face, in NaYS₂, NaYS₂ at 2.9 Å", "CdS ends, before relaxing and in one cell of its face, in CdS, CdS at 2.1 Å"], "other_endings": [], "bonding": "shortest distance across 2.63 Å (Cd–S, the film's atom first); contacts within 1.17 times their covalent radii and 0.7 Å of both atoms' shortest: Cd–S 4.2 per nm² at 2.63–2.80 Å, S–Y 2.1 per nm² at 2.71–2.72 Å, S–Na 2.1 per nm² at 2.71–2.74 Å", "structure": {"cell_A": [[0.0, 7.992, 0.0], [-11.876, 0.0, 0.0], [0.0, 0.0, 53.76]], "symbols": "S Na Y S S Na Y S S Na Y S S Na Y S S Na Y S S Na Y S S Na Y S S Na Y S S Na Y S S Na Y S S Na Y S S Na Y S S Na Y S S Na Y S S Na Y S S Na Y S S Na Y S S Na Y S S Na Y S S Na Y S S Na Y S Cd S Cd S Cd S Cd S Cd S Cd S Cd S Cd S Cd S Cd S Cd S Cd S Cd S Cd S Cd S Cd S Cd S Cd S Cd S Cd S Cd S Cd S Cd S Cd S Cd S Cd S Cd S Cd S Cd S Cd S Cd S Cd S Cd S Cd S Cd S Cd S Cd S Cd S Cd S Cd S Cd S Cd S Cd S Cd S", "substrate_atoms": 84, "positions_from_the_learned_potential_A": [[-5.94, 6.35, 6.57], [-3.96, 4.25, 6.69], [-3.96, 0.13, 6.86], [-5.94, 2.05, 6.77], [-3.96, 0.29, 9.5], [-5.94, 6.17, 9.49], [-5.94, 2.21, 9.5], [-3.96, 4.09, 9.59], [-5.94, 2.25, 12.26], [-3.96, 0.15, 12.33], [-3.96, 4.14, 12.33], [-5.94, 6.04, 12.4], [-3.96, 4.21, 15.07], [-5.94, 2.11, 15.15], [-5.94, 6.11, 15.15], [-3.96, 0.01, 15.22], [-5.94, 6.17, 17.89], [-3.96, 4.07, 17.96], [-3.96, 0.07, 17.96], [-5.94, 1.97, 18.03], [-3.95, 0.14, 20.66], [-5.96, 6.02, 20.71], [-5.95, 2.02, 20.75], [-3.93, 3.91, 20.72], [-5.87, 2.13, 23.42], [-7.79, 7.94, 23.51], [-7.8, 4.06, 23.6], [-5.89, 5.89, 23.45], [-1.98, 6.35, 6.57], [-11.87, 4.25, 6.69], [-11.87, 0.13, 6.86], [-1.98, 2.05, 6.77], [-11.88, 0.29, 9.5], [-1.98, 6.17, 9.49], [-1.98, 2.21, 9.5], [-0.0, 4.09, 9.59], [-1.98, 2.25, 12.26], [-0.0, 0.15, 12.33], [-0.0, 4.14, 12.33], [-1.98, 6.04, 12.4], [-0.0, 4.21, 15.07], [-1.98, 2.11, 15.15], [-1.98, 6.11, 15.15], [-0.0, 0.01, 15.22], [-1.98, 6.17, 17.89], [-0.0, 4.07, 17.96], [-0.0, 0.07, 17.96], [-1.98, 1.97, 18.03], [-11.86, 0.13, 20.73], [-1.96, 6.03, 20.76], [-1.97, 2.0, 20.78], [-11.87, 3.9, 20.96], [-2.09, 2.11, 23.55], [-4.05, 7.95, 23.5], [-4.03, 4.08, 23.33], [-2.07, 5.89, 23.61], [-9.89, 6.35, 6.57], [-7.91, 4.25, 6.69], [-7.92, 0.13, 6.86], [-9.9, 2.05, 6.77], [-7.92, 0.29, 9.5], [-9.9, 6.17, 9.49], [-9.9, 2.21, 9.5], [-7.92, 4.09, 9.59], [-9.9, 2.25, 12.26], [-7.92, 0.15, 12.33], [-7.92, 4.14, 12.33], [-9.9, 6.04, 12.4], [-7.92, 4.21, 15.07], [-9.9, 2.11, 15.15], [-9.9, 6.11, 15.15], [-7.92, 0.01, 15.22], [-9.9, 6.17, 17.89], [-7.92, 4.07, 17.96], [-7.92, 0.07, 17.96], [-9.9, 1.97, 18.03], [-7.94, 0.13, 20.69], [-9.89, 6.01, 20.83], [-9.89, 2.03, 20.83], [-7.95, 3.9, 20.83], [-9.86, 2.11, 23.7], [-11.85, 7.95, 23.66], [-0.02, 4.03, 23.74], [-9.88, 5.85, 23.86], [-2.18, 5.93, 46.5], [-0.95, 7.93, 47.19], [-11.51, 7.92, 45.07], [-9.97, 5.93, 44.87], [-2.57, 5.91, 42.8], [-1.03, 7.91, 42.9], [-11.52, 7.9, 40.78], [-9.98, 5.9, 40.77], [-2.62, 5.9, 38.69], [-1.07, 7.9, 38.69], [-11.52, 7.9, 36.6], [-9.98, 5.9, 36.6], [-2.62, 5.9, 34.51], [-1.07, 7.9, 34.51], [-11.52, 7.9, 32.42], [-9.98, 5.9, 32.42], [-2.78, 5.91, 30.23], [-1.26, 7.92, 30.47], [-11.57, 7.95, 28.55], [-10.02, 5.98, 28.5], [-2.18, 6.0, 26.27], [-0.69, 7.97, 26.3], [-8.12, 5.93, 46.5], [-6.89, 7.93, 47.19], [-5.57, 7.92, 45.07], [-4.03, 5.93, 44.87], [-8.5, 5.91, 42.8], [-6.96, 7.91, 42.9], [-5.59, 7.9, 40.78], [-4.04, 5.9, 40.77], [-8.55, 5.9, 38.69], [-7.01, 7.9, 38.69], [-5.59, 7.9, 36.6], [-4.04, 5.9, 36.6], [-8.55, 5.9, 34.51], [-7.01, 7.9, 34.51], [-5.59, 7.9, 32.42], [-4.04, 5.9, 32.42], [-8.42, 5.92, 30.42], [-6.89, 7.92, 30.28], [-5.66, 7.92, 28.03], [-4.03, 5.93, 27.99], [-8.88, 6.05, 26.29], [-7.29, 7.96, 26.17], [-2.18, 1.93, 46.5], [-0.95, 3.93, 47.19], [-11.51, 3.93, 45.07], [-9.97, 1.93, 44.87], [-2.57, 1.92, 42.8], [-1.03, 3.92, 42.9], [-11.52, 3.9, 40.78], [-9.98, 1.9, 40.77], [-2.62, 1.9, 38.69], [-1.07, 3.9, 38.69], [-11.52, 3.9, 36.6], [-9.98, 1.9, 36.6], [-2.62, 1.9, 34.51], [-1.07, 3.9, 34.51], [-11.52, 3.9, 32.42], [-9.98, 1.9, 32.42], [-2.78, 1.93, 30.24], [-1.24, 3.92, 30.45], [-11.44, 3.96, 28.61], [-10.02, 1.93, 28.48], [-2.17, 1.93, 26.34], [-0.7, 3.95, 26.36], [-8.12, 1.93, 46.5], [-6.89, 3.93, 47.19], [-5.57, 3.93, 45.07], [-4.03, 1.93, 44.87], [-8.5, 1.92, 42.8], [-6.96, 3.92, 42.9], [-5.59, 3.9, 40.78], [-4.04, 1.9, 40.77], [-8.55, 1.9, 38.69], [-7.01, 3.9, 38.69], [-5.59, 3.9, 36.6], [-4.04, 1.9, 36.6], [-8.55, 1.9, 34.51], [-7.01, 3.9, 34.51], [-5.59, 3.9, 32.42], [-4.04, 1.9, 32.42], [-8.43, 1.91, 30.41], [-6.9, 3.92, 30.28], [-5.62, 3.94, 28.05], [-4.05, 1.93, 28.01], [-8.82, 1.89, 26.29], [-7.39, 3.97, 26.26]], "relaxed_positions_A": [[-5.94, 6.35, 6.57], [-3.96, 4.25, 6.69], [-3.96, 0.13, 6.86], [-5.94, 2.05, 6.77], [-3.96, 0.29, 9.5], [-5.94, 6.17, 9.49], [-5.94, 2.21, 9.5], [-3.96, 4.09, 9.59], [-5.94, 2.25, 12.26], [-3.96, 0.15, 12.33], [-3.96, 4.14, 12.33], [-5.94, 6.04, 12.4], [-3.96, 4.21, 15.07], [-5.94, 2.11, 15.15], [-5.94, 6.11, 15.15], [-3.96, 0.01, 15.22], [-5.94, 6.17, 17.89], [-3.96, 4.07, 17.96], [-3.96, 0.07, 17.96], [-5.94, 1.97, 18.03], [-3.95, 0.14, 20.67], [-5.95, 6.02, 20.71], [-5.96, 2.02, 20.75], [-3.93, 3.91, 20.72], [-5.88, 2.13, 23.42], [-7.79, 7.94, 23.5], [-7.79, 4.06, 23.59], [-5.89, 5.88, 23.45], [-1.98, 6.35, 6.57], [-11.87, 4.25, 6.69], [-11.87, 0.13, 6.86], [-1.98, 2.05, 6.77], [-11.88, 0.29, 9.5], [-1.98, 6.17, 9.49], [-1.98, 2.21, 9.5], [-0.0, 4.09, 9.59], [-1.98, 2.25, 12.26], [0.0, 0.15, 12.33], [0.0, 4.14, 12.33], [-1.98, 6.04, 12.4], [0.0, 4.21, 15.07], [-1.98, 2.11, 15.15], [-1.98, 6.11, 15.15], [0.0, 0.01, 15.22], [-1.98, 6.17, 17.89], [0.0, 4.07, 17.96], [0.0, 0.07, 17.96], [-1.98, 1.97, 18.03], [-11.86, 0.13, 20.73], [-1.97, 6.03, 20.76], [-1.97, 2.0, 20.78], [-11.87, 3.9, 20.97], [-2.1, 2.11, 23.55], [-4.06, 7.95, 23.51], [-4.03, 4.07, 23.33], [-2.08, 5.89, 23.61], [-9.89, 6.35, 6.57], [-7.91, 4.25, 6.69], [-7.92, 0.13, 6.86], [-9.9, 2.05, 6.77], [-7.92, 0.29, 9.5], [-9.9, 6.17, 9.49], [-9.9, 2.21, 9.5], [-7.92, 4.09, 9.59], [-9.9, 2.25, 12.26], [-7.92, 0.15, 12.33], [-7.92, 4.14, 12.33], [-9.9, 6.04, 12.4], [-7.92, 4.21, 15.07], [-9.9, 2.11, 15.15], [-9.9, 6.11, 15.15], [-7.92, 0.01, 15.22], [-9.9, 6.17, 17.89], [-7.92, 4.07, 17.96], [-7.92, 0.07, 17.96], [-9.9, 1.97, 18.03], [-7.94, 0.13, 20.69], [-9.89, 6.01, 20.83], [-9.89, 2.03, 20.82], [-7.95, 3.91, 20.83], [-9.86, 2.11, 23.7], [-11.85, 7.95, 23.66], [-0.02, 4.02, 23.74], [-9.88, 5.86, 23.87], [-2.18, 5.95, 46.51], [-0.95, 7.95, 47.2], [-11.51, 7.95, 45.08], [-9.97, 5.95, 44.88], [-2.57, 5.93, 42.81], [-1.03, 7.93, 42.91], [-11.52, 7.92, 40.79], [-9.98, 5.92, 40.79], [-2.62, 5.92, 38.7], [-1.08, 7.92, 38.7], [-11.52, 7.92, 36.61], [-9.98, 5.92, 36.61], [-2.62, 5.92, 34.52], [-1.08, 7.92, 34.52], [-11.52, 7.92, 32.44], [-9.98, 5.92, 32.44], [-2.78, 5.92, 30.24], [-1.26, 7.93, 30.48], [-11.57, 7.95, 28.57], [-10.02, 5.98, 28.51], [-2.18, 6.0, 26.26], [-0.68, 7.96, 26.3], [-8.12, 5.95, 46.51], [-6.89, 7.95, 47.2], [-5.57, 7.95, 45.08], [-4.03, 5.95, 44.88], [-8.51, 5.93, 42.81], [-6.96, 7.93, 42.91], [-5.59, 7.92, 40.79], [-4.04, 5.92, 40.79], [-8.56, 5.92, 38.7], [-7.01, 7.92, 38.7], [-5.59, 7.92, 36.61], [-4.04, 5.92, 36.61], [-8.56, 5.92, 34.52], [-7.01, 7.92, 34.52], [-5.59, 7.92, 32.44], [-4.04, 5.92, 32.44], [-8.41, 5.93, 30.43], [-6.88, 7.93, 30.29], [-5.66, 7.93, 28.04], [-4.03, 5.94, 28.0], [-8.88, 6.04, 26.3], [-7.28, 7.95, 26.16], [-2.18, 1.96, 46.51], [-0.95, 3.95, 47.2], [-11.51, 3.95, 45.08], [-9.97, 1.95, 44.88], [-2.57, 1.94, 42.81], [-1.03, 3.94, 42.91], [-11.52, 3.92, 40.79], [-9.98, 1.92, 40.79], [-2.62, 1.92, 38.7], [-1.08, 3.92, 38.7], [-11.52, 3.92, 36.61], [-9.98, 1.92, 36.61], [-2.62, 1.92, 34.52], [-1.08, 3.92, 34.52], [-11.52, 3.92, 32.44], [-9.98, 1.92, 32.44], [-2.78, 1.94, 30.24], [-1.23, 3.93, 30.45], [-11.44, 3.95, 28.62], [-10.02, 1.92, 28.49], [-2.17, 1.92, 26.33], [-0.7, 3.95, 26.38], [-8.12, 1.96, 46.51], [-6.89, 3.95, 47.2], [-5.57, 3.95, 45.08], [-4.03, 1.95, 44.88], [-8.51, 1.94, 42.81], [-6.96, 3.94, 42.91], [-5.59, 3.92, 40.79], [-4.04, 1.92, 40.79], [-8.56, 1.92, 38.7], [-7.01, 3.92, 38.7], [-5.59, 3.92, 36.61], [-4.04, 1.92, 36.61], [-8.56, 1.92, 34.52], [-7.01, 3.92, 34.52], [-5.59, 3.92, 32.44], [-4.04, 1.92, 32.44], [-8.42, 1.92, 30.42], [-6.89, 3.93, 30.28], [-5.62, 3.95, 28.06], [-4.05, 1.94, 28.02], [-8.83, 1.89, 26.29], [-7.4, 3.97, 26.27]], "largest_force_eV_per_A": 0.016}, "run_times": ["structure search with the learned potential PET-MAD and D3 (172 atoms): 284 s on 16 vCPUs (Intel Xeon).", "r²SCAN+rVV10 potentials and edges of a bulk crystal in our DFT code, 2 runs (2 to 4 atoms): 6 to 13 s each on 16 vCPUs (AMD EPYC, Intel Xeon).", "HSE06 band edges of a bulk crystal in our DFT code, 2 runs (2 to 4 atoms): 6 to 7 s each on 16 vCPUs (AMD EPYC, Intel Xeon).", "r²SCAN+rVV10 relaxation of a slab in our DFT code, 3 runs (84 to 172 atoms): 39 to 370 s each on 16 vCPUs (AMD EPYC, Intel Xeon).", "r²SCAN+rVV10 single point of a slab in our DFT code, 3 runs (84 to 172 atoms): 37 to 258 s each on 16 vCPUs (AMD EPYC)."]}